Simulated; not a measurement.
{"property": "local vibrational modes of a defect", "host": "zinc-blende GaAs", "formula": "GaAs", "defect": "Cu on a site of Ga paired with O on a site of As", "symbol": "Cu_Ga–O_As", "charge": "-1", "space_group_of_the_host": "F-43m", "series": ["Local modes of O on a site of As paired with another defect, in zinc-blende GaAs", "Local modes of Cu_Ga–O_As in zinc-blende GaAs, by charge", "Local modes of Cu_Ga–O_As(-1) across hosts"], "method": "Every value is calculated by DFT, and not measured, in the plane-wave PAW program VASP 6.6.1, and is in the meta-GGA r²SCAN unless it's under another method's name. The cell has 64 sites, on the lattice of r²SCAN in our DFT code, with a shifted 2×2×2 k-mesh, a cutoff of 500 eV and the PAW files As_GW, Cu_GW, Ga_d_GW and O_GW_new. Its charge has a uniform background, and its forces no correction for that. Each run began with a rough one in PBEsol, from neutral atoms, whose mismatch in charge can set off a BRMIX warning there. The form and spin that it starts from were the lowest at this charge in HSE06, in a search of many sites, shapes and spins in our DFT code, on an earlier build, in which this charge is stable for some Fermi levels. That leaves out states whose carrier spreads into the host's bands. Such a search misses a lower form in about 4% of cases. r²SCAN relaxed that start, and moved the light atom (O#1) by ±0.02 Å along three axes. The other force constants began as the perfect supercell's in r²SCAN, with guessed springs for new bonds. Those that a local mode needs were then calculated, by further moves along it, until at least 95% of it lay along calculated moves. That analysis is by our own code. To compare methods, r²SCAN, the screened hybrid HSE06 and the GGAs PBEsol and RPBE were each set to relax the defect in a cell of 64 sites with one k-point, and to move it there along the highest of those modes, up to three (only the highest of a degenerate set), allowing for a small change in their shape. All keep that one lattice. Each method's own would change its values. There is no dispersion term, spin–orbit coupling, temperature or zero-point expansion of the lattice.", "lab_check": "For modes of heavier atoms, r²SCAN passed a check against 45 measured lines in semiconductors, with none in an oxide. It found no mode for one. Its harmonic values of the rest were 2.0% off on average and 9% at worst, and its changes between defects in one host were 8% off, with the right sign in 269 of the 270 that were over 3%. HSE06 was about 2% off, and PBEsol and RPBE 3 to 4% too low. Over both H and heavier atoms, 45 isotope shifts were 4.6% off. Most of the measured lines were read in abstracts, reviews and tables, and no mode in a gap of the host's bands was among them.", "known_error": "No larger cell was tried in this host. In silicon, a cell of this size with this k-mesh mostly gave wavenumbers up to 3% lower than one of 216 sites, and another structure for H beside Pt or Ag. Harder PAW files at 950 eV changed 115 defects' modes by 0.5% on average and 7% at most. Moving every atom changed three defects' by at most 0.2%. A mode near a band's edge can count as local in one cell and not in another, and one can be missed if it's weakly localised, above all in a gap, or if it lies mostly on a displaced neighbour. Under 1,000 cm⁻¹ HSE06's values, which come from its forces, are now and then rough. ", "definitions": "A local mode here lies outside the perfect crystal's phonon bands (over 1% above their top, or in a gap and 2.5% clear of them), and has at least 30% of its kinetic energy on the light atoms and their neighbours. The defect's other atoms may have modes of their own, which are given apart, and only where they were calculated and lie over 2% above the bands. The point group is that of the atoms within about 3 Å of the defect, to 0.05 Å. Modes that it makes degenerate are given as one, at their mean, since the cell's shape and its k-points can split them, and can lower the point group too. Wavenumbers are harmonic unless they're called anharmonic, and are for each element's commonest isotope. Whether a mode shows in infrared absorption or Raman scattering isn't calculated. A light atom's force constants and own wavenumbers are with every other atom held, along its three principal axes, and aren't lines of a spectrum. Its quartiles are those of the wavenumbers among which its kinetic energy along that axis is shared once all atoms move. Inside the host's bands these are rough, since they rest mostly on the perfect crystal's force constants, and are no sharp lines. A small v is a vacancy.", "structure_in_r²SCAN": {"shape": "One Cu lies 0.41 Å from a 4-fold site of Ga, with 3 As at 2.30 Å. One O lies 0.55 Å from a 4-fold site of As, with 3 Ga at 2.01 Å. Those two atoms are 3.41 Å apart.", "point_group": "C3v", "atoms_Å": {"O#1": "0.000 0.000 0.000", "Ga#2": "0.973 0.976 -1.469", "Ga#3": "0.974 -1.469 0.974", "Ga#4": "-1.469 0.975 0.974", "Cu#5": "-1.968 -1.968 -1.968"}, "largest_force_left_eV/Å": 0.006}, "electrons_in_r²SCAN": {"net_spin_μB": 0, "least_gap_within_one_spin_at_the_k_point_eV": 0.82, "energies_of_other_net_spins_above_it_unrelaxed_with_64_sites_and_one_k_point_eV": {"2 μB": 1.19}}, "top_of_the_host's_phonon_bands_in_r²SCAN": "285 cm⁻¹, from the force constants of a perfect cell of 216 sites. Those lack the long-range field of the longest longitudinal optical waves, which may lie higher, or in a gap. Without that field a gap among the optical bands can also close, and a mode in it then isn't listed.", "local_modes": [{"r²SCAN_wavenumber_cm⁻¹": 401, "degeneracy": 2, "split_in_this_cell_into_cm⁻¹": [401, 401], "lies": "41% above the host's phonon bands", "shares_of_its_kinetic_energy": {"O#1": 0.92, "Ga#2": 0.02, "Ga#3": 0.02, "Ga#4": 0.02}, "isotopes_in_r²SCAN": [{"change": "¹⁸O in place of ¹⁶O at O#1", "wavenumber_cm⁻¹": 380, "shift_cm⁻¹": -21.1}], "by_method_with_64_sites_and_one_k_point_cm⁻¹": {"r²SCAN": 407, "HSE06": 403, "PBEsol": 394, "RPBE": 389}, "methods'_range_as_%_of_their_mean": 4.6}], "light_atoms_in_r²SCAN": [{"atom": "O#1", "neighbours_Å": {"Ga#3": 2.014, "Ga#2": 2.014, "Ga#4": 2.014}, "principal_axes": [{"axis": "0.10 -0.75 0.65", "force_constant_eV/Å²": 8.84, "own_wavenumber_cm⁻¹": 388, "quartiles_cm⁻¹": [400, 400, 400]}, {"axis": "0.81 -0.32 -0.49", "force_constant_eV/Å²": 8.83, "own_wavenumber_cm⁻¹": 388, "quartiles_cm⁻¹": [400, 400, 400]}, {"axis": "0.58 0.58 0.58", "force_constant_eV/Å²": 3.77, "own_wavenumber_cm⁻¹": 253, "quartiles_cm⁻¹": [230, 270, 290]}]}], "bonds_by_method_with_64_sites_and_one_k_point_Å": {"mean from O#1 to Ga#3, Ga#2 and Ga#4": {"r²SCAN": 2.015, "HSE06": 2.01, "PBEsol": 2.008, "RPBE": 2.03}}, "host_crystal": {"primitive_cell_Å": ["2.8340 -2.8341 0.0000", "-2.8340 0.0000 -2.8340", "2.8340 2.8341 0.0000"], "supercell_matrices": {"64 sites": [[2, 4, 2], [2, 0, 2], [2, 0, -2]]}}, "run_times": ["r²SCAN relaxation, force constants and local modes, in VASP, in the small cell, on a 2×2×2 k-mesh (64 atoms): 3,424 s on 32 vCPUs (AMD EPYC).", "r²SCAN relaxation and displacements, in VASP, in the small cell (64 atoms): 807 s on 16 vCPUs (Intel Xeon).", "HSE06 relaxation and displacements, in VASP, in the small cell (64 atoms): 1,486 s on 32 vCPUs (AMD EPYC).", "PBEsol relaxation and displacements, in VASP, in the small cell (64 atoms): 218 s on 16 vCPUs (AMD EPYC).", "RPBE relaxation and displacements, in VASP, in the small cell (64 atoms): 372 s on 16 vCPUs (AMD EPYC).", "r²SCAN single point at another spin, in VASP, in the small cell (64 atoms): 98 s on 32 vCPUs (AMD EPYC)."]}